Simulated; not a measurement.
{"formula": "Ba4Sb2O9", "space_group": "P6_3/m", "property": "elastic stiffness", "method": {"name": "r²SCAN, from the stresses under strains of about 1% with the atoms relaxed, at 0 K", "program": "dft", "known_error": "In our tests of r²SCAN on semiconductors and insulators without moments, the bulk modulus was typically 6% from the measured one (167 crystals), and the shear modulus 4%, mostly too high (57)."}, "notes": ["The constants are the independent ones, in Voigt's notation, with x along a and y in the plane of a and b.", "The first three moduli are a polycrystal's, as Hill's means of Reuss's and Voigt's bounds, and they give the sound speeds and the Debye temperature. The hydrostatic bulk modulus is a single crystal's, in the limit of zero pressure. The minimum conductivity is Cahill's estimate of what vibrations alone would carry in the same solid fully disordered, at high temperature, and isn't the crystal's.", "An elastically stable crystal can still have unstable vibrations.", "The values leave out spin–orbit coupling.", "The remaining notes are on the crystal's structure and ground state.", "The gap in r²SCAN is typically 20 to 30% too narrow, by our tests."], "values": {"bulk_modulus_GPa": 80.0, "shear_modulus_GPa": 34.5, "young_modulus_GPa": 90.6, "poisson_ratio": 0.31, "elastically_stable": true, "elastic_constants_GPa": {"C11": 135, "C12": 61.1, "C13": 58.9, "C33": 100, "C44": 37.0}, "density_g_per_cm3": 5.86, "hydrostatic_bulk_modulus_GPa": 79.0, "bulk_modulus_bounds_GPa": [79.0, 80.9], "shear_modulus_bounds_GPa": [34.1, 34.9], "universal_anisotropy_index": 0.14, "bulk_over_shear_modulus": 2.31, "young_moduli_along_x_y_z_GPa": [93.3, 93.3, 65.0], "linear_compressibilities_along_x_y_z_per_TPa": [3.26, 3.26, 6.14], "longitudinal_sound_speed_km_per_s": 4.64, "transverse_sound_speed_km_per_s": 2.43, "mean_sound_speed_km_per_s": 2.72, "debye_temperature_K": 310, "minimum_lattice_thermal_conductivity_W_per_m_K": 0.78}, "structure": {"cell": {"a": 6.102, "c": 16.468}, "sites": [["Ba", "2a", 0, 0, 0.25], ["Ba", "2b", 0, 0, 0], ["Ba", "4f", "1/3", "2/3", 0.1258], ["Sb", "4f", "1/3", "2/3", 0.6613], ["O", "6h", 0.4785, 0.0497, 0.25], ["O", "12i", 0.1104, 0.3529, 0.6072]], "relaxed_in": "r²SCAN", "starting_structure": "a guess, made by putting other elements into another crystal's structure, and relaxing or resizing it with learned potentials"}, "ground_state": {"method": "r²SCAN", "program": "dft", "energy_above_hull_meV_per_atom": 0, "magnetic_order": "none"}, "run_times": {"this_property": ["r²SCAN relaxation in a fixed cell for the elastic constants, 5 runs (30 atoms, 50 k-points): from 13 s (4 steps) to 60 s (6 steps) on 16 vCPUs (AMD EPYC), summing to 2.8 min."]}}